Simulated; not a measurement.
{"formula": "Cs2TeAt6", "space_group": "Fm-3m", "property": "orbital make-up of the electronic states", "method": {"name": "r²SCAN+rVV10, with Löwdin's projections of the states", "program": "our DFT code", "known_error": "In our tests on 61 crystals, our DFT code and VASP agreed within 0.05 eV on a centre and 1 point on a share nine times in ten, but another choice of orbitals often changes a share by 10 to 60% of itself, and typically moves a centre by 0.1 eV, or by 0.3 for an early metal's d and 0.7 for a metal's p."}, "notes": ["Our DFT code projects the states on free atoms' orbitals, made orthogonal by Löwdin's method, and our own script averages over energy, so counts and shares are approximate.", "A shell's centre is the mean energy of the middle 80% of its filled states, over all its element's atoms, and its marks are the means around their 10% and 90% points. Its count includes its share of the bonds, so a formally empty shell has one too.", "Energies are from the valence-band top, and states are counted down to −17 eV. A shell may have gaps between its marks, so its centre is a mean and needn't be a level. Weight in a distant band can pull a mark far out, and the centre too.", "The shares of the highest filled and the lowest empty state are means over any states that are degenerate with them. Those within 0.3 eV can differ, since a flatter band nearby can outweigh that state.", "The rest of the states lies in shells that aren't named, such as most elements' outer s, or in no orbital, as between the atoms. Most metals' empty p shells aren't projected on, so their neighbours' counts and shares take in part of that weight.", "The empty d shell of Cs isn't projected on, so the other atoms' shares take in part of that weight.", "These states are calculated without spin–orbit coupling, which would split At 6p, Cs 5p and Te 5p, and could mix or swap the make-up of the band edges.", "The remaining notes are on the crystal's structure and ground state.", "Nearly all the compounds of At from which the hull is built are copies of like elements' compounds, so a missing competing phase is likelier than usual.", "Spin–orbit coupling, left out unless a result names it, is strong in At. In our r²SCAN tests it raised four astatides' formation energies by 0.2 eV per At atom, lowered KAtF₄'s by as much, and narrowed the astatides' gaps by up to 0.9 eV.", "The ground state's two gaps alone don't show whether spin–orbit coupling has inverted the bands.", "Without spin–orbit coupling, a narrow gap in r²SCAN+rVV10 of a compound of Sb, Te, Hg or Tl can be too wide as well as too narrow.", "With spin–orbit coupling a gap in r²SCAN+rVV10 is usually too narrow, unless the bands are inverted, so it needn't be nearer the real one than the gap without."], "structure": {"cell": {"a": 11.951}, "sites": [["Cs", "8c", 0.25, 0.25, 0.25], ["Te", "4a", 0, 0, 0], ["At", "24e", 0.255, 0, 0]], "relaxed_in": "r²SCAN+rVV10", "starting_structure": "a guess, made by putting other elements into another crystal's structure, with its cell estimated from like compounds, by learned potentials and a fit to DFT's volumes"}, "values": {"filled_shells": {"Cs 5p": {"electrons_per_atom": 6.0, "centre_eV": -7.91, "lower_mark_eV": -7.9, "upper_mark_eV": -7.9}, "Te 5s": {"electrons_per_atom": 2.0, "centre_eV": -11.37, "lower_mark_eV": -14.7, "upper_mark_eV": -4.8}, "Te 5p": {"electrons_per_atom": 3.4, "centre_eV": -4.19, "lower_mark_eV": -7.3, "upper_mark_eV": -2.8}, "At 6p": {"electrons_per_atom": 5.3, "centre_eV": -1.35, "lower_mark_eV": -3.3, "upper_mark_eV": -0.4}}, "shares_within_0.3_eV_of_the_valence_band_top_percent": {"At 6p": 96, "Te 5s": 3, "the rest": 1}, "shares_within_0.3_eV_of_the_conduction_band_bottom_percent": {"Te 5p": 47, "At 6p": 46, "the rest": 7}, "shares_of_the_highest_filled_state_percent": {"At 6p": 100}, "shares_of_the_lowest_empty_state_percent": {"Te 5p": 52, "At 6p": 41, "the rest": 7}}, "ground_state": {"method": "r²SCAN+rVV10", "program": "our DFT code", "energy_above_hull_meV_per_atom": 0, "magnetic_order": "none"}, "notes_on_the_results": {"notes": ["The highest energy at which Cs 5p holds most of the states is −7.85 eV, and the next band begins 3.25 eV above that."]}, "run_times": {"this_property": ["Our DFT code, r²SCAN+rVV10 single point with density of states (9 atoms, 5×5×5 k-mesh, 8×8×8 k-mesh for the density of states): 22 s on 16 vCPUs (Intel Xeon)."]}}